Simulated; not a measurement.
{"title": "Si (adatom) + In (top layer) → Si (top layer) + In (adatom), on InP(110)", "sort": "incorporation of an adatom", "process": "epitaxy on InP from the vapour, or its doping, pretreatment or contamination", "equation": "Si (adatom) + In (top layer) → Si (top layer) + In (adatom)", "surface": "InP(110): unreconstructed, and the face of cleavage rather than the usual one of growth. It is clean.", "series": [{"series": "incorporation of an adatom, as the dopant changes (its sublattice: cation sites; crystal: InP; face: (110); cover: none)", "what_changes": "the dopant", "here": "Si"}, {"series": "incorporation of an adatom, as the crystal changes (dopant: Si; its sublattice: cation sites; face: (110); cover: none)", "what_changes": "the crystal", "here": "InP"}], "method": {"slab": "The slab has 5 atomic layers, and was built at the bulk's r²SCAN+rVV10 lattice constants. Its lowest layer is held, as is the underside's ending of H. The top's reconstruction and cover were chosen, and weren't tested against others. For this record DFT relaxed all but the 24 held atoms of the slab's 73 (In₃₀SiP₃₀H₁₂), in a periodic cell of 12.49 by 11.77 Å at 90° (1.47 nm²) that is 25 Å high.", "dft": "Plane-wave PAW DFT in our DFT code, with a cutoff of 510 eV (around which the plane waves fade out), a 2×2 mesh of k-points shifted from Γ by 0.5 and 0.5 of a step, Gaussian smearing of 0.02 eV and a dipole correction. Structures were converged on r²SCAN+rVV10's own forces, to 0.03 eV/Å unless a doubt says otherwise, by our optimiser, in which a learned potential only chooses the next point. Each energy is then a single point with a search for lower electronic states, magnetic ones included. The values in HSE06-D3(BJ), rev-vdW-DF2, RPBE and ωB97M-V are such single points on r²SCAN+rVV10's structures, and not those methods' own minima or saddles. RPBE has no dispersion term, so can put a state that dispersion binds, as it does a large adsorbed molecule, far too high.", "search": "Where a state's sites or forms were searched, that was done with the potential PET-MAD (PET-MAD-S 1.6, learned from r²SCAN without spin), with D3(BJ) added. DFT relaxed the lowest few, and its lowest is given, passing over any that were seen to have split or swapped atoms. A lower form may exist."}, "known_errors": ["This sort of energy hasn't been checked against measurements.", "On our structures, mostly of non-metals, VASP's single points repeated 133 of r²SCAN+rVV10's barriers to 0.008 eV on average (1% of their mean size), and 159 reaction energies to 0.012 eV (1%). A finer k-mesh moved such values by under 0.01 eV on average (under 1%), and by 0.17 eV at most.", "Energies are electronic ones, extrapolated to no smearing, with no zero-point, thermal or entropy terms and no spin–orbit coupling. They hold for this slab and coverage, and the slab's size wasn't varied for this case."], "values": [{"quantity": "incorporation energy", "definition": "The change in energy as an adatom of Si and one In atom of the top layer swap roles, which is negative where that is favoured. Each adatom is in the lowest place that was found near the site, other than those in which it enters the lattice, which can be lower. No path between the two was calculated.", "eV": {"r²SCAN+rVV10": -1.25, "HSE06-D3(BJ)": -1.22, "rev-vdW-DF2": -1.41, "RPBE": -1.45}, "agreement": "The slab's 3 methods with dispersion agree on the sign, and span 0.19 eV, or 15% of r²SCAN+rVV10's value. RPBE, without dispersion, has the same sign as r²SCAN+rVV10."}], "states": {"about": "All of these are r²SCAN+rVV10's, unless a key names another method. An atom's number is its place in the cell, and a bonded neighbour is any atom within about 1.3 times the sum of the covalent radii, which at a saddle can be a mere contact. A slab's gap and edges are those of the whole thin slab at its k-points, surface states and underside included, so they aren't the material's own. Those points omit Γ, so they can overstate even the slab's gap, and serve only to compare states. The dipole is the whole cell's, and is positive where its positive end is on top.", "each": [{"state": "Si as an adatom", "formula": "In₃₀SiP₃₀H₁₂", "forms_relaxed_by_dft": 3, "bonded_neighbours_Å": {"Si73": "P5 2.23, In9 2.63, In8 2.67", "In8": "P4 2.50, P20 2.53, P5 2.64, Si73 2.67"}, "bader_charges_e": {"Si73": 0.37, "In8": 0.81}, "gap_eV": {"r²SCAN+rVV10": 1.07, "HSE06-D3(BJ)": 1.52}, "band_edges_from_the_vacuum_eV": {"r²SCAN+rVV10": {"highest_filled": -5.15, "lowest_empty": -4.07}, "HSE06-D3(BJ)": {"highest_filled": -5.3, "lowest_empty": -3.78}}, "dipole_e_Å": 0.02, "positions_Å": "P4 2.06 4.15 16.05; P5 6.20 4.22 15.63; In8 4.00 5.67 15.58; In9 8.46 5.69 15.61; P20 4.14 7.29 13.64; Si73 6.24 5.99 16.98"}, {"state": "Si in the top layer, and the In atom that it displaced as an adatom nearby", "formula": "In₃₀SiP₃₀H₁₂", "forms_relaxed_by_dft": 8, "bonded_neighbours_Å": {"In73": "Si8 2.80, P10 2.90, In7 3.03", "Si8": "P4 2.26, P20 2.30, P5 2.31, In73 2.80"}, "bader_charges_e": {"In73": 0.43, "Si8": 1.25}, "gap_eV": {"r²SCAN+rVV10": 1.44, "HSE06-D3(BJ)": 1.74}, "band_edges_from_the_vacuum_eV": {"r²SCAN+rVV10": {"highest_filled": -5.02, "lowest_empty": -3.58}, "HSE06-D3(BJ)": {"highest_filled": -5.11, "lowest_empty": -3.37}}, "dipole_e_Å": 0.12, "positions_Å": "P4 2.36 4.32 15.72; P5 5.94 4.48 15.91; In7 0.08 5.59 15.65; Si8 4.07 5.78 15.52; P10 2.13 9.99 15.84; P20 4.16 7.14 13.67; In73 2.21 7.31 16.95"}]}, "run_times": ["relaxations with the learned potential PET-MAD and D3(BJ), 2 runs (73 atoms): 75 to 97 s each on 8 vCPUs (AMD EPYC, Intel Xeon).", "r²SCAN+rVV10 relaxation in our DFT code, with the learned potential PET-MAD choosing the steps, 11 runs (73 atoms): 65 to 339 s each on 16 vCPUs (AMD EPYC, AMD EPYC 9755, Intel Xeon, Intel Xeon Platinum 8124M, Intel Xeon Platinum 8375C).", "r²SCAN+rVV10 single point in our DFT code, with a search for lower electronic states, 11 runs (73 atoms): 80 to 425 s each on 16 vCPUs (AMD EPYC, Intel Xeon).", "rev-vdW-DF2 single point in our DFT code, with a search for lower electronic states, 2 runs (73 atoms): 146 to 159 s each on 16 vCPUs (Intel Xeon, Intel Xeon 6975P-C).", "RPBE single point in our DFT code, with a search for lower electronic states, 2 runs (73 atoms): 53 to 136 s each on 16 vCPUs (AMD EPYC, Intel Xeon 6975P-C).", "HSE06-D3(BJ) single point in our DFT code, with a search for lower electronic states, 2 runs (73 atoms): 674 to 788 s each on 16 vCPUs (Intel Xeon, Intel Xeon 6975P-C).", "ωB97M-V single point in our DFT code, with a search for lower electronic states (73 atoms): 2,050 s on 16 vCPUs (AMD EPYC)."]}